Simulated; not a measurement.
{"formula": "Nb5MoSb2", "space_group": "P-4m2", "property": "orbital make-up of the electronic states", "method": {"name": "r²SCAN, with Löwdin's projections of the states", "program": "our DFT code", "known_error": "In our tests on 61 crystals, our DFT code and VASP agreed within 0.05 eV on a centre and 1 point on a share nine times in ten, but another choice of orbitals often changes a share by 10 to 60% of itself, and typically moves a centre by 0.1 eV, or by 0.3 for an early metal's d and 0.7 for a metal's p."}, "notes": ["Our DFT code projects the states on free atoms' orbitals, made orthogonal by Löwdin's method, and our own script averages over energy, so counts and shares are approximate.", "A shell's centre is the mean energy of the middle 80% of its filled states, over all its element's atoms, and its marks are the means around their 10% and 90% points. Its count includes its share of the bonds, so a formally empty shell has one too.", "Energies are from the Fermi level, and states are counted down to −17 eV. A shell may have gaps between its marks, so its centre is a mean and needn't be a level. Weight in a distant band can pull a mark far out, and the centre too.", "Densities of states are of both spins, and are converged to about 5%, except beside narrow peaks and in dips. Those at the Fermi level are averaged over about 0.1 eV, so beside a steep edge they take in its tail.", "The rest of the states lies in shells that aren't named, such as most elements' outer s, or in no orbital, as between the atoms. Most metals' empty p shells aren't projected on, so their neighbours' counts and shares take in part of that weight.", "These states are calculated without spin–orbit coupling, which would split Sb 5p."], "values": {"filled_shells": {"Nb 4d": {"electrons_per_atom": 4.4, "centre_eV": -2.26, "lower_mark_eV": -5.1, "upper_mark_eV": -0.7}, "Mo 4d": {"electrons_per_atom": 5.4, "centre_eV": -2.25, "lower_mark_eV": -4.8, "upper_mark_eV": -0.8}, "Sb 5s": {"electrons_per_atom": 1.3, "centre_eV": -10.94, "lower_mark_eV": -11.4, "upper_mark_eV": -8.6}, "Sb 5p": {"electrons_per_atom": 3.3, "centre_eV": -4.57, "lower_mark_eV": -5.9, "upper_mark_eV": -2.0}}, "states_at_the_fermi_level_per_eV_per_atom": 0.38, "mean_states_per_eV_per_atom_in_ranges_from_the_fermi_level": {"−1.5 to 0 eV": 0.95, "−0.3 to 0 eV": 0.29, "0 to 0.3 eV": 0.45, "0 to 1.5 eV": 0.55}, "shares_at_the_fermi_level_percent": {"Nb 4d": 75, "Mo 4d": 16, "Sb 5p": 3, "the rest": 5}, "states_at_the_fermi_level_per_eV_per_atom_of_its_element": {"Nb 4d": 0.45, "Mo 4d": 0.49, "Sb 5s": 0.007, "Sb 5p": 0.052}}, "structure": {"cell": {"a": 5.245, "c": 5.24}, "sites": [["Nb", "1a", 0, 0, 0], ["Nb", "4k", 0.2497, 0.5, 0.2504], ["Mo", "1d", 0, 0, 0.5], ["Sb", "2g", 0, 0.5, 0.7498]], "relaxed_in": "r²SCAN", "starting_structure": "a guess, made by putting other elements into another crystal's structure, and relaxing or resizing it with learned potentials"}, "ground_state": {"method": "r²SCAN", "program": "our DFT code", "energy_above_hull_meV_per_atom": 0, "magnetic_order": "none"}, "notes_on_the_results": {"notes": ["Within 1.5 eV of the Fermi level the density of states, per eV and atom and averaged over about 0.1 eV, is highest (1.46) at −1.25 eV. It stays above half of that from −1.58 to −0.53 eV, which reaches beyond those 1.5 eV. Within 1.5 eV of the Fermi level it is lowest (0.26) at −0.30 eV."]}, "run_times": {"this_property": ["Our DFT code, r²SCAN single point with density of states (8 atoms, 7×7×7 k-mesh, 13×13×13 k-mesh for the density of states): 22 s on 16 vCPUs (AMD EPYC)."]}}